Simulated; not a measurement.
{"formula": "Mg4RhCu", "space_group": "I422", "property": "orbital make-up of the electronic states", "method": {"name": "r²SCAN, with Löwdin's projections of the states", "program": "our DFT code", "known_error": "In our tests on 61 crystals, our DFT code and VASP agreed within 0.05 eV on a centre and 1 point on a share nine times in ten, but another choice of orbitals often changes a share by 10 to 60% of itself, and typically moves a centre by 0.1 eV, or by 0.3 for an early metal's d and 0.7 for a metal's p."}, "notes": ["Our DFT code projects the states on free atoms' orbitals, made orthogonal by Löwdin's method, and our own script averages over energy, so counts and shares are approximate.", "A shell's centre is the mean energy of the middle 80% of its filled states, over all its element's atoms, and its marks are the means around their 10% and 90% points. Its count includes its share of the bonds, so a formally empty shell has one too.", "Energies are from the Fermi level, and states are counted down to −12 eV. A shell may have gaps between its marks, so its centre is a mean and needn't be a level. Weight in a distant band can pull a mark far out, and the centre too.", "Densities of states are of both spins, and are converged to about 5%, except beside narrow peaks and in dips. Those at the Fermi level are averaged over about 0.1 eV, so beside a steep edge they take in its tail."], "caution": "Some of these results are doubtful; see the notes after them.", "values": {"filled_shells": {"Rh 4d": {"electrons_per_atom": 9.0, "centre_eV": -2.23, "lower_mark_eV": -3.6, "upper_mark_eV": -1.3}, "Cu 3d": {"electrons_per_atom": 9.8, "centre_eV": -3.25, "lower_mark_eV": -3.7, "upper_mark_eV": -2.2}}, "states_at_the_fermi_level_per_eV_per_atom": 0.19, "mean_states_per_eV_per_atom_in_ranges_from_the_fermi_level": {"−1.5 to 0 eV": 0.43, "−0.3 to 0 eV": 0.29, "0 to 0.3 eV": 0.18, "0 to 1.5 eV": 0.33}, "shares_at_the_fermi_level_percent": {"Rh 4d": 18, "Cu 3d": 2, "the rest": 80}, "states_at_the_fermi_level_per_eV_per_atom_of_its_element": {"Rh 4d": 0.21, "Cu 3d": 0.021}}, "structure": {"cell": {"a": 6.31, "c": 5.401}, "sites": [["Mg", "8j", 0.1757, 0.6757, 0.25], ["Rh", "2a", 0, 0, 0], ["Cu", "2b", 0, 0, 0.5]], "relaxed_in": "r²SCAN", "starting_structure": "a guess, made by putting other elements into another crystal's structure, and relaxing or resizing it with learned potentials"}, "ground_state": {"method": "r²SCAN", "program": "our DFT code", "energy_above_hull_meV_per_atom": 0, "magnetic_order": "none"}, "notes_on_the_results": {"notes": ["Within 1.5 eV of the Fermi level the density of states, per eV and atom and averaged over about 0.1 eV, is highest (0.76) at the lower end of that range. Within 1.5 eV of the Fermi level it is lowest (0.15) at +0.10 eV.", "The rest of the states lies in shells that aren't named, such as most elements' outer s, or in no orbital, as between the atoms. At the Fermi level it is so large that the named shells are a poor description. Most metals' empty p shells aren't projected on, so their neighbours' counts and shares take in part of that weight."]}, "run_times": {"this_property": ["Our DFT code, r²SCAN single point with density of states (6 atoms, 9×9×9 k-mesh, 16×16×16 k-mesh for the density of states): 20 s on 16 vCPUs (AMD EPYC)."]}}